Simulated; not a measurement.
{"material": "F-43m BN(110) on F-43m InSb(110)", "family": "junctions of semiconductors and insulators", "design": {"substrate": "InSb", "film": "BN F-43m", "fit": 1}, "method": "One abrupt interface between two stoichiometric slabs in vacuum, at 0 K, with the film strained to the substrate. Indices are on the axes of each space group's standard setting. Each crystal was relaxed beforehand in r²SCAN+rVV10 in VASP. The learned potential PET-MAD ranked its faces and endings, and with D3 chose the arrangement, and but for magnetic metals and some other magnets set the film's thinning and inner displacements and each slab's far face, which DFT holds as they are. r²SCAN+rVV10 in our DFT code (PAW, 480 eV, dipole correction) relaxed up to 6 Å on each side of the interface, and the same atoms of each slab alone, for up to three pairs of endings. The values are those of the pair with the highest work of separation less the cost of its two cuts, which is the potential's less what the bare slabs gain in DFT. Band edges are those of the unstrained bulk crystals in HSE06, plus any spin–orbit shift from r²SCAN in VASP, lined up by the atoms' potentials in each slab's middle, and followed to the interface along any field there.", "check_against_measurements": {"summary": "The valence offsets were compared with published measurements on 103 pairs, whatever face was measured, and the conduction offsets on 40, many of them derived from measured gaps. They were 0.91 and 0.93 eV off (root mean square). Half of the valence offsets were within 0.38 eV, but 19 missed by over 1 eV, and the worst by 3.9 eV. Sorted afterwards, those with a face that is said to be made neutral by a partly filled plane, or with a warning of a field, did no better than predicting no change, and those with a gap of over 6 eV were about 1.2 eV off. The work and the dipole are unchecked. About a fifth of the library was added after this comparison: most of its magnets, ordered alloys and semimetals, every crystal of over 24 atoms, and those with Pr, Nd or a noble gas.", "properties": {"valence offset": {"bar": "missed, with a mean error in a change of 0.92 eV, against a bar of 0.35 and 1.76 for predicting no change", "least_change_taken_as_resolved": "0.95 eV"}, "conduction offset": {"bar": "missed, with a mean error in a change of 0.70 eV, against a bar of 0.35 and 1.42 for predicting no change", "least_change_taken_as_resolved": "0.95 eV"}}}, "known_limit": "Our DFT code often warns that a k-mesh, which is shifted off Γ, lacks the crystal's symmetry. For 107 bulk crystals with that warning, the HSE06 gaps were within 0.1 eV of VASP's. Its effect on the slabs is untested.", "warnings": ["Nothing tests how far the two crystals would react in time, or whether this interface could be grown. Other faces, endings or oxygen contents can give very different values."], "caution": "Some of these results are doubtful; see the notes after them.", "substrate": {"formula": "InSb", "space_group": "F-43m", "lattice_lengths_A": [6.528, 6.528, 6.528], "face": "(110)", "cells_in_the_ending": 1, "outer_planes_before_relaxing": "InSb, InSb at 2.3 Å", "on_the_relaxed_bare_face": "each element's outermost atom lies at a depth of 0.0 Å for Sb and 0.8 Å for In", "hse06_gap_eV": 0.09, "r2scan_rvv10_gap_without_spin_orbit_coupling_eV": 0.09, "spin_orbit_coupling_included": true, "bare_ionisation_energy_eV": 4.59, "bare_electron_affinity_eV": 4.51}, "film": {"formula": "BN", "space_group": "F-43m", "lattice_lengths_A": [3.611, 3.611, 3.611], "face": "(110)", "cells_in_the_ending": 1, "outer_planes_before_relaxing": "BN, BN at 1.3 Å, BN at 2.6 Å", "on_the_relaxed_bare_face": "each element's outermost atom lies at a depth of 0.0 Å for N and 0.2 Å for B", "note": "The lattice lengths are the unstrained crystal's, and the bare levels the strained film's.", "hse06_gap_eV": 5.79, "r2scan_rvv10_gap_without_spin_orbit_coupling_eV": 4.96, "spin_orbit_coupling_included": false, "bare_ionisation_energy_eV": 8.14, "bare_electron_affinity_eV": 2.34}, "fit": "3 cells of BN(110) on 1 of InSb(110), with [1-1-2] along [1-10], in 30.1 Å² and 86 atoms; the film is strained by +4.4% and +4.4% in the plane and −0.8% along its normal", "values": {"valence_offset_eV": -2.67, "conduction_offset_eV": 3.03, "work_of_separation_J_per_m2": 0.36, "shortest_distance_across_A": 2.49, "interface_dipole_eV": 0.87, "alignment": "straddling (type I), with the lower conduction edge in InSb and the higher valence edge in InSb"}, "standard_errors": {}, "definitions": {"valence_offset_eV": "The film's valence edge less the substrate's.", "conduction_offset_eV": "The film's conduction edge less the substrate's.", "work_of_separation_J_per_m2": "The energy to part the interface into two relaxed slabs, with the film still strained.", "shortest_distance_across_A": "The shortest distance between an atom of the substrate and one of the film.", "interface_dipole_eV": "How far joining raises the film's levels against the substrate's, from where a common vacuum level puts them."}, "search": ["the learned potential PET-MAD, with D3's dispersion, relaxed 32 placings, and has a work of separation of 0.29 J/m² for this one", "InSb ends, before relaxing and in one cell of its face, in InSb, InSb at 2.3 Å", "BN ends, before relaxing and in one cell of its face, in BN, BN at 1.3 Å, BN at 2.6 Å"], "other_endings": [], "bonding": "shortest distance across 2.49 Å (B–Sb, the film's atom first); contacts within 1.17 times their covalent radii and 0.7 Å of both atoms' shortest: B–Sb 3.3 per nm² at 2.49 Å", "structure": {"cell_A": [[4.616, 0.0, 0.0], [0.0, 6.528, 0.0], [0.0, 0.0, 50.4]], "symbols": "In Sb In Sb In Sb In Sb In Sb In Sb In Sb In Sb In Sb In Sb B N B N B N B N B N B N B N B N B N B N B N B N B N B N B N B N B N B N B N B N B N B N B N B N B N B N B N B N B N B N B N B N B N", "substrate_atoms": 20, "positions_from_the_learned_potential_A": [[2.3, 3.73, 7.84], [0.0, 5.1, 7.02], [0.01, 6.47, 9.53], [2.31, 1.58, 9.62], [2.31, 3.26, 11.89], [0.0, 4.9, 11.89], [0.0, 0.0, 14.2], [2.31, 1.63, 14.2], [2.31, 3.26, 16.51], [0.0, 4.9, 16.51], [0.0, 0.0, 18.82], [2.31, 1.63, 18.82], [2.31, 3.26, 21.12], [0.0, 4.9, 21.12], [0.0, 0.0, 23.43], [2.31, 1.63, 23.43], [2.28, 3.19, 25.83], [4.6, 4.82, 25.68], [0.0, 0.41, 27.52], [2.3, 1.79, 28.27], [1.12, 1.35, 43.18], [1.35, 6.41, 43.38], [0.51, 5.82, 42.22], [3.61, 6.38, 42.21], [2.81, 5.81, 40.88], [1.27, 6.36, 40.89], [0.51, 5.82, 39.64], [3.59, 6.36, 39.64], [1.28, 1.47, 38.37], [1.28, 6.36, 38.37], [0.51, 5.82, 37.1], [3.59, 6.36, 37.1], [2.82, 5.82, 35.84], [1.28, 6.36, 35.84], [0.51, 5.82, 34.57], [3.59, 6.36, 34.57], [2.81, 5.82, 33.33], [1.28, 6.36, 33.31], [0.51, 5.82, 31.99], [3.61, 6.38, 31.99], [2.66, 5.7, 31.03], [1.35, 6.4, 30.83], [2.66, 5.7, 43.18], [2.89, 4.24, 43.38], [2.05, 3.64, 42.22], [0.54, 4.2, 42.21], [4.35, 3.64, 40.88], [2.81, 4.18, 40.89], [2.05, 3.64, 39.64], [0.51, 4.19, 39.64], [2.82, 5.82, 38.37], [2.82, 4.19, 38.37], [2.05, 3.64, 37.1], [0.51, 4.19, 37.1], [4.36, 3.64, 35.84], [2.82, 4.19, 35.84], [2.05, 3.64, 34.57], [0.51, 4.19, 34.57], [4.35, 3.64, 33.33], [2.81, 4.18, 33.32], [2.05, 3.64, 31.99], [0.54, 4.21, 32.0], [4.2, 3.53, 31.04], [2.9, 4.24, 30.83], [4.19, 3.53, 43.18], [4.43, 2.06, 43.38], [3.58, 1.46, 42.22], [2.07, 2.03, 42.21], [1.27, 1.46, 40.88], [4.35, 2.01, 40.89], [3.59, 1.47, 39.64], [2.05, 2.01, 39.64], [4.36, 3.64, 38.37], [4.35, 2.01, 38.37], [3.59, 1.47, 37.1], [2.05, 2.01, 37.1], [1.28, 1.47, 35.84], [4.35, 2.01, 35.84], [3.59, 1.47, 34.57], [2.05, 2.01, 34.57], [1.28, 1.47, 33.32], [4.35, 2.01, 33.32], [3.59, 1.47, 31.99], [2.07, 2.03, 32.0], [1.15, 1.37, 30.97], [4.43, 2.07, 30.84]], "relaxed_positions_A": [[2.3, 3.73, 7.84], [0.0, 5.1, 7.02], [0.01, 6.47, 9.53], [2.31, 1.58, 9.62], [2.31, 3.26, 11.89], [0.0, 4.9, 11.89], [0.0, 0.0, 14.2], [2.31, 1.63, 14.2], [2.31, 3.26, 16.51], [0.0, 4.9, 16.51], [0.0, 0.0, 18.82], [2.31, 1.63, 18.82], [2.31, 3.26, 21.12], [0.0, 4.9, 21.12], [0.0, 0.0, 23.43], [2.31, 1.63, 23.43], [2.31, 3.26, 25.74], [4.61, 4.85, 25.72], [0.15, 0.26, 27.74], [2.4, 1.8, 28.13], [1.22, 1.52, 42.68], [1.46, 6.58, 42.88], [0.61, 5.99, 41.72], [3.72, 6.55, 41.71], [2.92, 5.99, 40.38], [1.38, 6.53, 40.39], [0.62, 5.99, 39.14], [3.69, 6.53, 39.14], [1.39, 1.64, 37.87], [1.38, 6.53, 37.87], [0.62, 5.99, 36.6], [3.69, 6.53, 36.6], [2.92, 5.99, 35.34], [1.38, 6.53, 35.34], [0.62, 5.99, 34.07], [3.69, 6.53, 34.07], [2.91, 5.98, 32.82], [1.38, 6.53, 32.81], [0.61, 5.99, 31.5], [3.7, 6.55, 31.49], [2.75, 5.86, 30.51], [1.42, 6.55, 30.32], [2.76, 5.87, 42.68], [3.0, 4.41, 42.88], [2.15, 3.81, 41.72], [0.64, 4.38, 41.71], [4.46, 3.81, 40.38], [2.92, 4.36, 40.39], [2.16, 3.82, 39.14], [0.61, 4.36, 39.14], [2.92, 5.99, 37.87], [2.92, 4.36, 37.87], [2.16, 3.82, 36.6], [0.61, 4.36, 36.6], [4.46, 3.82, 35.34], [2.92, 4.36, 35.34], [2.16, 3.82, 34.07], [0.61, 4.36, 34.07], [4.46, 3.8, 32.83], [2.92, 4.35, 32.81], [2.14, 3.8, 31.49], [0.63, 4.37, 31.5], [4.31, 3.7, 30.52], [3.0, 4.41, 30.32], [4.3, 3.7, 42.68], [4.54, 2.23, 42.88], [3.69, 1.64, 41.72], [2.18, 2.2, 41.71], [1.38, 1.63, 40.38], [4.46, 2.18, 40.39], [3.69, 1.64, 39.14], [2.15, 2.18, 39.14], [4.46, 3.82, 37.87], [4.46, 2.18, 37.87], [3.69, 1.64, 36.6], [2.15, 2.18, 36.6], [1.39, 1.64, 35.34], [4.46, 2.18, 35.34], [3.69, 1.64, 34.07], [2.15, 2.18, 34.07], [1.38, 1.64, 32.8], [4.46, 2.18, 32.81], [3.7, 1.65, 31.48], [2.18, 2.19, 31.51], [1.31, 1.6, 30.36], [4.53, 2.25, 30.33]], "largest_force_eV_per_A": 0.165}, "notes_on_the_results": {"warnings": ["r²SCAN inverts InSb's bands, at least with spin–orbit coupling, so its shifts are those of its p and s levels at Γ, which were told apart once beforehand. Its edges are less sure for that."]}, "run_times": ["structure search with the learned potential PET-MAD and D3 (86 atoms): 253 s on 16 vCPUs (AMD EPYC).", "r²SCAN+rVV10 potentials and edges of a bulk crystal in our DFT code, 2 runs (2 atoms): 5 s each on 16 vCPUs (AMD EPYC).", "HSE06 band edges of a bulk crystal in our DFT code, 2 runs (2 atoms): 6 s each on 16 vCPUs (AMD EPYC).", "r²SCAN+rVV10 relaxation of a slab in our DFT code, 4 runs (20 to 86 atoms): 43 to 472 s each on 16 vCPUs (AMD EPYC).", "r²SCAN+rVV10 single point of a slab in our DFT code, 3 runs (20 to 86 atoms): 18 to 59 s each on 16 vCPUs (AMD EPYC)."]}